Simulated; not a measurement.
{"material": "amorphous Al₅₀Ta₃₀Si₂₀ oxide", "family": "silicate, aluminate and oxynitride glasses", "design": {"Al": 50, "Mg": 0, "Sr": 0, "La": 0, "Y": 0, "Sc": 0, "Ta": 30, "Ti": 0, "nitrogen": 0}, "nominal_atomic_percent": {"Al": 17.24, "Ta": 10.35, "Si": 6.9, "O": 65.52}, "method": "One small cell of this glass, which a learned potential quenched from the melt. r²SCAN in the DFT code relaxed the atoms without spin, in a cell whose volume the potential had set, and HSE06 was run on the result. A gap lies between a cell's highest filled and lowest empty levels at Γ, so tail and defect states count. The formation energy is from the elements' crystals and O₂ and N₂ molecules, with no correction. The quench is many orders of magnitude faster than any real melt's, and the glass has no hydrogen or pores, so a deposited film may be denser or lighter. This composition may crystallise or unmix when it is really melted.", "check_against_measurements": "None of these values has been checked against measurements.", "atoms_in_the_cell": {"Al": 14, "O": 53, "Si": 6, "Ta": 8}, "shows_crystalline_order": false, "formation_energy_ev_per_atom": -3.017, "r2scan_gap_ev": 3.815, "hse06_gap_ev": 4.99, "relaxation": {"converged": true, "steps": 9, "energy_change_ev": -0.194, "largest_force_left_ev_per_angstrom": 0.033}, "structure_from_the_learned_potential": {"cubic_cell_side_angstrom": 10.364, "positions_angstrom": {"Al": [[4.646, 8.043, 0.438], [6.447, 3.757, 7.964], [3.125, 7.347, 8.561], [2.844, 0.715, 3.248], [8.42, 2.14, 5.77], [4.342, 5.791, 2.31], [10.128, 0.734, 0.57], [8.577, 7.732, 5.789], [5.457, 0.838, 5.08], [0.805, 3.743, 10.259], [0.532, 6.909, 0.231], [3.18, 2.887, 8.365], [3.963, 4.881, 9.693], [0.522, 2.711, 4.501]], "O": [[9.828, 7.734, 6.98], [7.06, 8.085, 6.489], [6.014, 1.816, 1.516], [7.262, 3.526, 6.327], [10.021, 3.188, 6.049], [5.479, 5.478, 6.016], [4.766, 3.717, 8.524], [6.246, 9.65, 8.398], [6.943, 9.967, 2.576], [5.802, 5.491, 3.3], [8.273, 6.144, 5.042], [7.477, 4.643, 1.172], [3.261, 5.574, 7.912], [6.948, 2.297, 8.802], [9.688, 0.067, 2.133], [8.617, 0.937, 7.065], [8.929, 8.893, 4.519], [3.463, 8.831, 9.553], [1.538, 7.915, 1.239], [0.734, 6.644, 3.365], [7.333, 3.498, 3.657], [6.312, 7.391, 0.338], [2.273, 2.102, 4.286], [2.691, 5.35, 2.537], [9.161, 6.944, 0.023], [1.057, 10.254, 10.069], [4.087, 7.545, 2.09], [0.695, 5.436, 6.75], [5.123, 9.842, 6.033], [3.373, 7.126, 4.522], [3.1, 4.486, 5.281], [2.78, 1.031, 1.565], [7.106, 5.222, 8.711], [7.187, 1.093, 4.808], [4.815, 9.839, 0.94], [2.207, 7.552, 6.849], [0.499, 3.976, 3.374], [8.696, 0.284, 9.999], [4.549, 2.228, 5.656], [0.639, 5.239, 0.992], [2.134, 9.545, 3.601], [4.868, 4.636, 0.983], [1.902, 3.019, 7.207], [2.544, 3.783, 9.827], [4.655, 0.51, 3.44], [4.484, 3.292, 3.29], [4.631, 7.657, 7.409], [1.202, 7.01, 8.974], [10.289, 3.985, 8.741], [3.401, 1.265, 8.922], [9.572, 1.537, 4.398], [3.89, 6.578, 10.032], [0.162, 2.381, 0.649]], "Si": [[5.756, 8.788, 7.05], [0.541, 3.896, 7.267], [1.092, 5.221, 2.622], [0.778, 6.94, 7.358], [5.609, 0.325, 2.067], [3.625, 3.101, 4.665]], "Ta": [[2.274, 7.793, 3.008], [2.867, 0.148, 10.266], [6.115, 3.596, 2.155], [3.678, 6.137, 6.121], [7.536, 6.071, 10.308], [6.913, 4.955, 4.877], [7.614, 0.614, 8.578], [8.549, 0.035, 3.579]]}}, "structure_relaxed_by_dft": {"cubic_cell_side_angstrom": 10.364, "positions_angstrom": {"Al": [[4.63, 8.042, 0.416], [6.446, 3.752, 7.995], [3.101, 7.356, 8.535], [2.871, 0.695, 3.207], [8.436, 2.109, 5.782], [4.326, 5.825, 2.388], [10.141, 0.763, 0.57], [8.573, 7.717, 5.756], [5.486, 0.816, 5.077], [0.776, 3.746, 10.278], [0.505, 6.909, 0.208], [3.17, 2.924, 8.371], [3.965, 4.869, 9.777], [0.537, 2.685, 4.524]], "O": [[9.805, 7.739, 6.964], [7.033, 8.094, 6.381], [6.066, 1.824, 1.57], [7.274, 3.518, 6.345], [10.028, 3.175, 6.062], [5.51, 5.512, 6.049], [4.755, 3.763, 8.553], [6.302, 9.584, 8.386], [6.985, 9.947, 2.563], [5.795, 5.471, 3.332], [8.28, 6.104, 5.019], [7.479, 4.608, 1.169], [3.193, 5.578, 7.854], [6.869, 2.266, 8.829], [9.741, 0.05, 2.141], [8.585, 0.933, 7.106], [8.977, 8.862, 4.474], [3.46, 8.841, 9.544], [1.498, 7.907, 1.235], [0.696, 6.646, 3.392], [7.32, 3.506, 3.669], [6.288, 7.358, 0.374], [2.299, 2.081, 4.279], [2.654, 5.417, 2.533], [9.137, 6.922, 10.352], [1.088, 10.352, 10.022], [4.053, 7.56, 2.072], [0.672, 5.45, 6.735], [5.096, 9.87, 6.07], [3.355, 7.08, 4.493], [3.161, 4.485, 5.248], [2.816, 1.06, 1.534], [7.099, 5.228, 8.721], [7.217, 1.06, 4.808], [4.867, 9.851, 0.907], [2.191, 7.591, 6.833], [0.498, 3.961, 3.397], [8.695, 0.316, 10.029], [4.602, 2.231, 5.642], [0.602, 5.243, 1.013], [2.121, 9.535, 3.548], [4.849, 4.695, 1.041], [1.914, 3.053, 7.198], [2.523, 3.806, 9.837], [4.684, 0.484, 3.435], [4.48, 3.248, 3.266], [4.629, 7.641, 7.389], [1.187, 7.01, 8.955], [10.29, 3.969, 8.75], [3.444, 1.301, 8.91], [9.597, 1.5, 4.415], [3.882, 6.578, 9.979], [0.163, 2.407, 0.729]], "Si": [[5.756, 8.778, 7.033], [0.546, 3.918, 7.271], [1.053, 5.225, 2.643], [0.764, 6.959, 7.336], [5.641, 0.308, 2.063], [3.653, 3.078, 4.658]], "Ta": [[2.238, 7.771, 2.988], [2.891, 0.176, 10.231], [6.115, 3.62, 2.181], [3.682, 6.154, 6.129], [7.51, 6.055, 10.324], [6.901, 4.944, 4.922], [7.6, 0.607, 8.612], [8.584, 0.009, 3.562]]}}, "run_times": ["a learned potential's quench at 7 K/ps in LAMMPS, 4 melts to a run, 4 runs (398 to 400 atoms): 3,467 to 3,906 s each on 4 vCPUs (AMD EPYC).", "a learned potential's quench of 6 small cells in LAMMPS (81 atoms): 228 s on 4 vCPUs (AMD EPYC).", "r²SCAN relaxation, 6 runs (78 to 81 atoms): 26 to 47 s each on 16 vCPUs (AMD EPYC, Intel Xeon).", "r²SCAN single point, 6 runs (78 to 81 atoms): 5 to 17 s each on 16 vCPUs (AMD EPYC, Intel Xeon).", "HSE06 single point, 6 runs (78 to 81 atoms): 14 to 62 s each on 16 vCPUs (AMD EPYC, Intel Xeon)."]}